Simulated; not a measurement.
{"title": "Electromigration barriers: the V vacancy in Al3V", "crystal": {"formula": "Al3V", "structure": "D022", "space group": "I4/mmm (139)", "r²SCAN conventional cell's edges in Å, and its angles": [3.745, 3.745, 8.241, 90.0, 90.0, 90.0]}, "method": "Plane-wave PAW DFT in our DFT code, in a periodic cell of 108 sites, at the perfect crystal's lattice at 0 K, with no spin–orbit coupling or zero-point energy. The learned potential PET-MAD proposed the starting structures, and gives none of the values. Structures and vibrations are r²SCAN's, without spin, with 0.25 eV of Gaussian smearing and k-points about 0.25 Å⁻¹ apart. Energies are single points on an interpolated mesh that is three times as fine, extrapolated from 0.15 eV of smearing to none, each with a search for lower electronic and magnetic states at 0.40 Å⁻¹. PBEsol and RPBE take those structures, scaled to their own volumes of the crystal. The smooth cutoff's middle is 390 eV in r²SCAN and 360 eV in the others. Each energy is corrected to zero pressure, by r²SCAN's stress and bulk modulus.", "lab_check": "This method missed its lab check. The main method differed from the measured values of 12 energies of vacancies' formation and migration by 12% on average; 5 elements' activation energies of self-diffusion by 3% on average; 5 elements' diffusion coefficients at high temperatures by a factor of 6.9 on average (all too low); 7 tracers' activation energies in compounds by 27% on average (5 too high); and 4 tracers' diffusion coefficients in compounds by a factor of 110 on average (all too low). Those are in Al, Co, Cu, Mo, MoSi2, Ni2Si, Ni3Al, NiAl, TiAl and W, and we found no firm value for Ru, Rh or Ir. Only the compounds' tracers were outside our limits. Compounds were taken as exactly stoichiometric, though a slight excess of one element can move their energies by more than these misses.", "our_tests": "In r²SCAN, in five or six crystals of high symmetry, cells of over twice the size moved 24 single defects' formation energies by 2% on average (0.13 eV at most), and 10 vacancies' barriers by 2% (0.08 eV). One of those cells' 9 searches for an interstitial missed its lowest form, by 0.2 eV. Denser k-points moved such energies by under 1% on average, and prefactors by up to threefold. A second search, on another potential, repeated 20 of 20 defects' barriers, and VASP's single points differed on 13 by under 1% on average (0.04 eV at most). A search can still miss a lower form or route. ", "about": "As this defect travels it carries 1 V atom the other way. A migration barrier is the highest saddle of the lowest route found on which the defect advances without end, over the lowest form that has the same atoms, which needn't lie on that route. How much it carries depends on its number too, so the activation energy adds its formation energy, with atoms taken from or given to the bulk. That is an effective energy at 300 °C, with the chemical potentials that the bulk's single defects set at the exact composition. Rates are from classical harmonic transition-state theory, with the forms in equilibrium with each other, and are poor for barriers under about 0.15 eV. All methods use r²SCAN's vibrations of all the free atoms, in which any mode under 1.0 THz counts as that, but for a saddle's unstable one. Diffusion is that of a walk on the listed hops. A hop with no prefactor of its own takes that of r²SCAN's limiting one, and a form with no vibrations of its own takes the entropy of r²SCAN's lowest. The walk's count of parallel paths can be threefold off. The temperatures stand for a working chip, an accelerated test and the hottest step in making its wiring, at zero pressure. The current's force isn't calculated here. Lengths are in Å, volumes in Å³, charges in e and moments in μB. Bader charges are rough, and are left out where the program found their basins unstable.", "search": {"about": "The potential tried hops of near atoms of either element into an empty site, and of two in a chain where one alone fell back. The defect had to stay within about 5 Å across, with at most three further misplaced atoms or empty sites. It sought no saddle over 7 eV. r²SCAN screened the likely hops by single points, and refined the lowest routes by climbing-image elastic bands.", "on the potential": {"forms": 27, "elastic bands": 73}, "in r²SCAN": {"single points": 14, "relaxations": 3, "elastic bands": 2}}, "effective formation energy of its lowest form, eV": {"r²SCAN": 1.37, "PBEsol": 1.27, "RPBE": 1.17, "spread": "0.19 eV, or 15% of their mean size"}, "supercell": [[0.0, -11.2342, 0.0], [-11.2342, 0.0, 0.0], [5.6171, -5.6171, -12.3617]], "perfect crystal, in r²SCAN": {"Al": {}, "V": {}}, "forms, with energies over each method's lowest": [{"form": 1, "energy, eV": {"r²SCAN": 0.0, "PBEsol": 0.0, "RPBE": 0.0}, "in r²SCAN": {"parts": [{"part": "V vacancy", "neighbours": {"Al": "4 at 2.58, 8 at 2.81"}, "neighbours in the perfect cell": {"Al": "4 at 2.65, 8 at 2.78"}}], "structure": {"elements, in order": "Al81V26", "positions": [[-3.7445, -11.2342, -4.1558], [-1.8514, -11.2342, -6.1585], [-3.7449, -9.341, -6.1586], [0.0045, -11.2342, -4.1247], [1.8723, -11.2343, -6.1731], [0.0007, -9.356, -6.1905], [-7.4937, -11.234, -4.1247], [-5.6385, -11.2348, -6.1587], [-7.4904, -9.3563, -6.1904], [-5.6189, -9.3595, 0.0009], [-3.7443, -9.3638, -2.0588], [-5.614, -7.4865, -2.0604], [-3.7443, -7.4851, -4.1248], [-1.8667, -7.4888, -6.1903], [-3.745, -5.6171, -6.1733], [-1.87, -9.3597, 0.0011], [0.0031, -9.3647, -2.0603], [-1.875, -7.4862, -2.0603], [-0.0019, -7.4914, -4.1215], [1.8727, -7.4894, -6.1792], [0.0006, -5.6175, -6.179], [-9.3618, -9.3662, 0.0041], [-7.4923, -9.3647, -2.0603], [-9.3617, -7.4871, -2.0616], [-7.4873, -7.4916, -4.1214], [-5.6232, -7.4887, -6.1904], [-7.49, -5.617, -6.1791], [-1.9235, -13.0553, -8.2413], [0.0005, -13.1125, -10.2916], [-1.8515, -11.234, -10.3239], [-5.6127, -5.6171, 0.0043], [-3.7446, -5.617, -2.0603], [-5.6139, -3.7475, -2.0603], [-3.7446, -3.7492, -4.1244], [-1.8662, -3.746, -6.1906], [-3.7445, -13.1286, -6.1584], [1.8711, -13.1094, -8.241], [3.7436, -13.1126, -10.2917], [1.872, -11.2343, -10.309], [-1.8767, -5.6168, 0.0042], [0.0026, -5.6168, -2.0615], [-1.8752, -3.7476, -2.0602], [-0.0019, -3.7424, -4.1214], [1.8722, -3.745, -6.1791], [0.0003, -13.1122, -6.1906], [-5.5654, -13.0559, -8.2415], [-3.7446, -13.128, -10.3239], [-5.6387, -11.2343, -10.3239], [-9.3617, -5.6168, 0.0351], [-7.4915, -5.6169, -2.0617], [-9.3615, -3.7467, -2.0617], [-7.4868, -3.7425, -4.1216], [-5.6231, -3.7455, -6.1908], [-7.4903, -13.1124, -6.1909], [-1.9243, -9.4124, -8.241], [0.0004, -9.3559, -10.2917], [-1.8667, -7.4887, -10.2916], [-5.6193, -1.8743, 0.001], [-3.7445, -1.87, -2.0591], [-5.6145, -11.234, -2.059], [1.8725, -9.359, -8.2414], [3.7439, -9.3562, -10.2916], [1.8725, -7.4893, -10.3031], [-1.8701, -1.8745, 0.0011], [0.0031, -1.8695, -2.0603], [-1.8744, -11.2342, -2.0588], [-5.5661, -9.4135, -8.2407], [-3.745, -9.3405, -10.3237], [-5.623, -7.4888, -10.2913], [-9.3614, -1.8679, 0.0043], [-7.492, -1.8691, -2.0604], [-9.3617, -11.2341, -2.0603], [-1.8689, -5.6183, -8.241], [0.0005, -5.6173, -10.303], [-1.8662, -14.9804, -10.2919], [1.8721, -5.6175, -8.2411], [3.7442, -5.617, -10.303], [1.8722, -14.9793, -10.3029], [-5.6208, -5.6166, -8.2412], [-3.7449, -5.6171, -10.3088], [-5.6232, -14.9799, -10.2918], [-0.0097, -11.2337, -8.2413], [3.753, -11.2347, -8.2415], [-5.6139, -9.3647, -4.1267], [-3.7455, -7.498, -8.241], [-1.8751, -9.3646, -4.1264], [-0.002, -7.4919, -8.2412], [1.8725, -9.3589, -4.1155], [3.7465, -7.4917, -8.2413], [-7.4925, -7.4865, 0.0061], [-5.6196, -5.6173, -4.1154], [-3.744, -3.7369, -8.2416], [-3.7446, -7.492, -0.0051], [-1.8692, -5.617, -4.1153], [-0.0025, -3.7433, -8.2411], [0.0035, -7.4863, 0.0063], [1.8726, -5.6169, -4.1151], [3.7459, -3.7428, -8.2412], [-7.4921, -3.7474, 0.006], [-5.6138, -1.8689, -4.1271], [-3.7448, -3.7417, -0.0051], [-1.8751, -1.8694, -4.1266], [0.0033, -3.7476, 0.0063], [1.8726, -1.875, -4.1153], [-7.4864, 0.0003, -0.0051], [-3.7446, 0.0001, -0.0054], [-0.0026, -0.0001, -0.0051]]}}}, {"form": 2, "energy, eV": {"r²SCAN": 3.21, "PBEsol": 3.19, "RPBE": 2.99}, "in r²SCAN": {"parts": ["V vacancy", "Al on V's site", {"part": "V on Al's site", "site's multiplicity and symmetry": "2, 4/mmm", "moment": 1.7}], "the parts' distances from each other, from an antisite's lattice site": [3.74, 2.65, 2.65]}}, {"form": 3, "energy, eV": {"r²SCAN": 3.65, "PBEsol": 3.54, "RPBE": 3.36}, "in r²SCAN": {"parts": [{"part": "Al vacancy", "site's multiplicity and symmetry": "2, 4/mmm"}, "Al on V's site", "Al on V's site", {"part": "V on Al's site", "site's multiplicity and symmetry": "2, 4/mmm", "moment": 1.17}], "the parts' distances from each other, from an antisite's lattice site": [2.65, 2.65, 3.74, 3.74, 2.65, 2.65]}}], "hops, with energies likewise": [{"hop": 1, "from form": 2, "to form": 3, "moves": ["Al goes 2.27 Å along about ⟨1-10⟩, from Al's site to V's site"], "saddle, eV": {"r²SCAN": 3.75, "PBEsol": 3.62, "RPBE": 3.41}, "r²SCAN Vineyard prefactor from form 1, THz": 630.0}, {"hop": 2, "from form": 1, "to form": 2, "moves": ["V goes 2.56 Å along about ⟨110⟩, from V's site to Al's site", "Al goes 2.53 Å along about ⟨1-10⟩, from Al's site to V's site"], "saddle, eV": {"r²SCAN": 3.77, "PBEsol": 3.71, "RPBE": 3.46}, "r²SCAN Vineyard prefactor from form 1, THz": 200.0}], "directions": {"in the basal plane": {"the hops in one period of r²SCAN's route, each in some orientation and sense": [2, 1, 1, 2], "limiting hop": {"r²SCAN": 2, "PBEsol": 2, "RPBE": 2}, "migration barrier, eV": {"r²SCAN": 3.77, "PBEsol": 3.71, "RPBE": 3.46, "spread": "0.31 eV, or 9% of their mean size"}, "activation energy, with its formation, eV": {"r²SCAN": 5.14, "PBEsol": 4.97, "RPBE": 4.63, "spread": "0.50 eV, or 10% of their mean size"}, "r²SCAN migration volume": 6.4, "rates": {"r²SCAN unstable mode, i THz": 2.0, "r²SCAN Vineyard prefactor from form 1, in the fixed cell, THz": 200.0, "prefactor with thermal expansion, as used, THz": 1500.0, "log10 of the passages over one such saddle each way, per second, over the number of defects in the lowest form": {"100 °C": {"r²SCAN": -35.8, "PBEsol": -34.9, "RPBE": -31.6, "spread": 4.2}, "300 °C": {"r²SCAN": -18.0, "PBEsol": -17.5, "RPBE": -15.3, "spread": 2.7}, "400 °C": {"r²SCAN": -13.1, "PBEsol": -12.6, "RPBE": -10.7, "spread": 2.4}}}, "log10 of the defect's own diffusion coefficient at 300 °C, in cm²/s": {"r²SCAN": -32.9, "PBEsol": -32.3, "RPBE": -30.2}, "limiting saddle, in r²SCAN": {"moving atoms": [{"element": "V", "off the straight line": 0.03, "neighbours": {"Al": "4 at 2.56, 1 at 2.63, 1 at 2.84, 1 at 2.88", "V": "1 at 2.92"}, "moment": 2.23}, {"element": "Al", "off the straight line": 0.06, "neighbours": {"V": "1 at 2.63", "Al": "4 at 2.70, 2 at 2.76, 1 at 2.94, 2 at 2.97, 2 at 2.98"}}], "structure": {"elements, in order": "Al81V26", "positions": [[-3.765, -11.2408, -4.1332], [-1.8458, -11.2551, -6.053], [-3.7417, -9.3389, -6.1763], [0.0121, -11.2415, -4.0815], [1.8866, -11.234, -6.1614], [0.0081, -9.3293, -6.1477], [-7.4927, -11.2375, -4.1264], [-5.6374, -11.2491, -6.1834], [-7.4914, -9.3541, -6.207], [-5.6243, -9.3837, -0.0054], [-3.75, -9.3731, -2.0644], [-5.6162, -7.4964, -2.0786], [-3.7456, -7.4892, -4.1345], [-1.8675, -7.4894, -6.2097], [-3.7326, -5.6067, -6.1817], [-1.8782, -9.3662, 0.0057], [-0.0008, -9.369, -2.0513], [-1.8758, -7.4929, -2.0601], [-0.0048, -7.4833, -4.1213], [1.8767, -7.4807, -6.1886], [-0.0077, -5.6105, -6.1705], [-9.3599, -9.3775, 0.0054], [-7.4936, -9.3717, -2.0655], [-9.3688, -7.4922, -2.0631], [-7.4919, -7.5011, -4.1319], [-5.6138, -7.4909, -6.1931], [-7.487, -5.6265, -6.1791], [-3.5144, -11.4812, -8.2412], [0.0323, -13.1546, -10.4065], [-1.8458, -11.2551, -10.4293], [-5.605, -5.6244, -0.0391], [-3.7439, -5.6253, -2.0734], [-5.6179, -3.7519, -2.0693], [-3.7428, -3.7604, -4.126], [-1.8585, -3.6959, -6.2607], [-3.7465, -13.1662, -6.1486], [1.7319, -13.0139, -8.2412], [3.7184, -13.1151, -10.2772], [1.8867, -11.234, -10.3209], [-1.8756, -5.6204, 0.0057], [-0.0039, -5.6246, -2.0586], [-1.8765, -3.7546, -2.0551], [-0.0072, -3.7666, -4.1151], [1.8809, -3.7702, -6.1867], [0.0323, -13.1546, -6.0758], [-5.6632, -13.1247, -8.2412], [-3.7465, -13.1662, -10.3338], [-5.6373, -11.2491, -10.2989], [-9.3821, -5.6237, 0.0125], [-7.4964, -5.6249, -2.0742], [-9.3671, -3.756, -2.0562], [-7.4953, -3.7491, -4.1263], [-5.6374, -3.7551, -6.1851], [-7.5158, -13.1151, -6.2051], [-1.6965, -9.4716, -8.2412], [0.0081, -9.3293, -10.3346], [-1.8675, -7.4893, -10.2726], [-5.6219, -1.8662, 0.0007], [-3.7517, -1.8751, -2.0576], [-5.621, -11.2417, -2.062], [1.8162, -9.3981, -8.2412], [3.7428, -9.3541, -10.2753], [1.8767, -7.4807, -10.2937], [-1.8748, -1.884, 0.0113], [0.0009, -1.8793, -2.042], [-1.8793, -11.242, -2.0464], [-5.5963, -9.4001, -8.2412], [-3.7417, -9.3389, -10.306], [-5.6138, -7.4909, -10.2892], [-9.3626, -1.8721, 0.0139], [-7.4929, -1.8758, -2.0606], [-9.361, -11.2424, -2.0472], [-1.8678, -5.5824, -8.2412], [-0.0077, -5.6105, -10.3118], [-1.8585, -14.93, -10.2216], [1.876, -5.6192, -8.2412], [3.7472, -5.6265, -10.3032], [1.8809, -15.0043, -10.2956], [-5.6174, -5.6206, -8.2412], [-3.7326, -5.6067, -10.3006], [-5.6374, -14.9893, -10.2972], [-1.0047, -12.2654, -8.2411], [3.7087, -11.2255, -8.2412], [-5.6184, -9.3659, -4.1292], [-3.721, -7.5163, -8.2412], [-1.8762, -9.3729, -4.1385], [0.0176, -7.4737, -8.2412], [1.8597, -9.3697, -4.134], [3.7453, -7.4875, -8.2412], [-7.5004, -7.4982, -0.013], [-5.6227, -5.6217, -4.1175], [-3.7737, -3.7293, -8.2412], [-3.7445, -7.496, -0.01], [-1.877, -5.6243, -4.1082], [0.0415, -3.7602, -8.2412], [-0.0055, -7.4973, 0.0033], [1.8767, -5.6252, -4.1006], [3.7147, -3.7456, -8.2412], [-7.4933, -3.7558, 0.0179], [-5.6226, -1.8802, -4.1239], [-3.7574, -3.7526, 0.0134], [-1.8833, -1.8811, -4.1076], [-0.0013, -3.7488, 0.0086], [1.8726, -1.8789, -4.1106], [-7.4941, -0.0072, -0.0123], [-3.7404, -0.0081, -0.02], [-0.0056, -0.0046, -0.0031]]}}}, "along c": "The search found no route that advances without end."}, "for reference, copper's vacancy, calculated alike": {"migration barrier, eV": {"r²SCAN": 0.81, "PBEsol": 0.82, "RPBE": 0.69}, "activation energy, with its formation, eV": {"r²SCAN": 1.96, "PBEsol": 2.07, "RPBE": 1.68}}, "doubts": ["Some of these results are doubtful; see the notes after them."], "notes_on_the_results": {"doubts": ["The search found other magnetic states, lower by up to 0.23 eV in r²SCAN, 0.03 eV in PBEsol and 0.09 eV in RPBE. Their energies are used, but their structures weren't relaxed again. r²SCAN tends to overstate metals' magnetism."]}, "run_times": ["r²SCAN relaxation of the crystal, and its stresses in each functional, in our DFT code (4 atoms): 86 s on 16 vCPUs (AMD EPYC).", "r²SCAN relaxation in our DFT code, 4 runs (107 to 108 atoms): 15 to 53 s each on 16 vCPUs (AMD EPYC).", "r²SCAN single point, with a search for lower electronic states, in our DFT code (108 atoms): 1,029 s on 16 vCPUs (AMD EPYC).", "PBEsol single point, with a search for lower electronic states, in our DFT code (108 atoms): 137 s on 16 vCPUs (AMD EPYC).", "RPBE single point, with a search for lower electronic states, in our DFT code (108 atoms): 148 s on 16 vCPUs (AMD EPYC).", "r²SCAN vibrations in our DFT code, 5 runs (107 to 108 atoms): 14 to 210 s each on one H200.", "search for forms and paths on a learned potential (107 atoms): 712 s on 16 vCPUs (AMD EPYC).", "r²SCAN single points on proposed structures in our DFT code, 3 runs (107 atoms): 53 to 144 s each on 16 vCPUs (AMD EPYC).", "r²SCAN climbing-image elastic band in our DFT code, 2 runs (107 atoms): 20 to 28 s each on one H200.", "r²SCAN single point, with a search for lower electronic states, in our DFT code, 5 runs (107 atoms): 18 to 26 s each on one H200.", "PBEsol single point, with a search for lower electronic states, in our DFT code, 5 runs (107 atoms): 14 to 17 s each on one H200.", "RPBE single point, with a search for lower electronic states, in our DFT code, 5 runs (107 atoms): 13 to 25 s each on one H200."]}